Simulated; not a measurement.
{"material": "Amm2 BaTiO₃(100) on I4/mmm Sr₂ZnN₂(001)", "family": "junctions of semiconductors and insulators", "design": {"substrate": "Sr2ZnN2", "film": "BaTiO3 Amm2", "fit": 1}, "method": "One abrupt interface between two stoichiometric slabs in vacuum, at 0 K, with the film strained to the substrate. The bulk runs that line the slabs up are on that build too, but HSE06's edges are from an earlier one, and keep the places that they have there against the middle of r²SCAN+rVV10's gap. Indices are on the axes of each space group's standard setting. Each crystal was relaxed beforehand in r²SCAN+rVV10 in VASP. The learned potential PET-MAD ranked its faces and endings, and with D3 chose the arrangement, and but for magnetic metals and some other magnets set the film's thinning and inner displacements and each slab's far face, which DFT at first holds as they are. On earlier builds of our DFT code (PAW, 480 eV, dipole correction), r²SCAN+rVV10 first relaxed up to 6 Å on each side of the interface, and the same atoms of each slab alone, for up to three pairs of endings. The reported pair is the one that then had the highest work of separation less the cost of its two cuts, which is the potential's less what the bare slabs gain in DFT. Our DFT code's own optimiser moved every atom of the film, in the joined cell and alone, and the substrate's outer layers in the joined cell. The bare substrate stayed as it was. Band edges are those of the unstrained bulk crystals in HSE06, plus any spin–orbit shift, lined up by the atoms' potentials in each slab's middle, and followed to the interface along any field there. The spin–orbit shifts of Sr₂ZnN₂ and BaTiO₃ are from r²SCAN in VASP.", "check_against_measurements": {"summary": "The valence offsets were compared with published measurements on 103 pairs, whatever face was measured, and the conduction offsets on 40, many of them derived from measured gaps. They were 0.91 and 0.93 eV off (root mean square). Half of the valence offsets were within 0.38 eV, but 19 missed by over 1 eV, and the worst by 3.9 eV. Sorted afterwards, those with a face that is said to be made neutral by a partly filled plane, or with a warning of a field, did no better than predicting no change, and those with a gap of over 6 eV were about 1.2 eV off. The work and the dipole are unchecked. About a fifth of the library was added after this comparison: most of its magnets, ordered alloys and semimetals, every crystal of over 24 atoms, and those with Pr, Nd or a noble gas.", "properties": {"valence offset": {"bar": "missed, with a mean error in a change of 0.92 eV, against a bar of 0.35 and 1.76 for predicting no change", "least_change_taken_as_resolved": "0.95 eV"}, "conduction offset": {"bar": "missed, with a mean error in a change of 0.70 eV, against a bar of 0.35 and 1.42 for predicting no change", "least_change_taken_as_resolved": "0.95 eV"}}}, "known_limit": "Our DFT code often warns that a k-mesh, which is shifted off Γ, lacks the crystal's symmetry. For 107 bulk crystals with that warning, the HSE06 gaps were within 0.1 eV of VASP's. Its effect on the slabs is untested.", "warnings": ["Nothing tests how far the two crystals would react in time, or whether this interface could be grown. Other faces, endings or oxygen contents can give very different values."], "caution": "Some of these results are doubtful; see the notes after them.", "substrate": {"formula": "Sr2ZnN2", "space_group": "I4/mmm", "lattice_lengths_A": [3.841, 3.841, 12.784], "face": "(001)", "cells_in_the_ending": 1, "outer_planes_before_relaxing": "SrN, Zn at 2.0 Å", "on_the_relaxed_bare_face": "each element's outermost atom lies at a depth of 0.0 Å for Sr, 0.2 Å for N and 2.1 Å for Zn", "hse06_gap_eV": 1.62, "r2scan_rvv10_gap_without_spin_orbit_coupling_eV": 1.08, "spin_orbit_coupling_included": true, "bare_ionisation_energy_eV": 2.21, "bare_electron_affinity_eV": 0.59}, "film": {"formula": "BaTiO3", "space_group": "Amm2", "lattice_lengths_A": [3.972, 5.668, 5.683], "face": "(100)", "cells_in_the_ending": 1, "outer_planes_before_relaxing": "TiO₂, BaO at 2.0 Å", "on_the_relaxed_bare_face": "each element's outermost atom lies at a depth of 0.0 Å for O, 0.1 Å for Ti and 2.0 Å for Ba", "note": "The lattice lengths are the unstrained crystal's, and the bare levels the strained film's.", "hse06_gap_eV": 3.52, "r2scan_rvv10_gap_without_spin_orbit_coupling_eV": 2.44, "spin_orbit_coupling_included": true, "bare_ionisation_energy_eV": 7.51, "bare_electron_affinity_eV": 3.99}, "fit": "1 cell of BaTiO₃(100) on 1 of Sr₂ZnN₂(001), with [01-1] along [010], in 14.8 Å² and 45 atoms; the film is strained by −4.2% and −4.4% in the plane, and started at +6.0% along its normal", "values": {"valence_offset_eV": -0.88, "conduction_offset_eV": 1.02, "work_of_separation_J_per_m2": 3.35, "shortest_distance_across_A": 2.04, "interface_dipole_eV": 4.42, "alignment": "straddling (type I), with the lower conduction edge in Sr₂ZnN₂ and the higher valence edge in Sr₂ZnN₂"}, "standard_errors": {}, "definitions": {"valence_offset_eV": "The film's valence edge less the substrate's.", "conduction_offset_eV": "The film's conduction edge less the substrate's.", "work_of_separation_J_per_m2": "The energy to part the interface into two relaxed slabs, with the film still strained.", "shortest_distance_across_A": "The shortest distance between an atom of the substrate and one of the film.", "interface_dipole_eV": "How far joining raises the film's levels against the substrate's, from where a common vacuum level puts them."}, "search": ["the learned potential PET-MAD, with D3's dispersion, relaxed 32 placings of 2 pairs of endings, and has a work of separation of 3.93 J/m² for this one", "Sr₂ZnN₂ ends, before relaxing and in one cell of its face, in SrN, Zn at 2.0 Å", "BaTiO₃ ends, before relaxing and in one cell of its face, in TiO₂, BaO at 2.0 Å"], "other_endings": [], "bonding": "shortest distance across 2.04 Å (Ti–N, the film's atom first); contacts within 1.17 times their covalent radii and 0.7 Å of both atoms' shortest: Ti–N 6.8 per nm² at 2.04 Å, O–Sr 27.1 per nm² at 2.58 Å", "structure": {"cell_A": [[3.841, 0.0, 0.0], [0.0, 3.841, 0.0], [0.0, 0.0, 57.6]], "symbols": "Sr N Zn N Sr Sr N Zn N Sr Sr N Zn N Sr Sr N Zn N Sr Ba O Ti O O Ba O Ti O O Ba O Ti O O Ba O Ti O O Ba O Ti O O", "substrate_atoms": 20, "positions_from_the_learned_potential_A": [[0.01, 0.0, 6.8], [1.92, 1.92, 7.09], [1.92, 1.92, 8.91], [1.92, 1.92, 10.74], [3.84, 3.84, 10.92], [1.92, 1.92, 13.26], [3.84, 3.84, 13.46], [3.84, 3.84, 15.29], [3.84, 3.84, 17.11], [1.92, 1.92, 17.31], [3.84, 3.84, 19.66], [1.92, 1.92, 19.85], [1.92, 1.92, 21.68], [1.92, 1.92, 23.5], [3.84, 3.84, 23.7], [1.92, 1.92, 26.02], [3.84, 3.84, 26.26], [0.0, 0.0, 28.05], [0.01, 0.01, 29.89], [1.93, 1.93, 30.21], [1.93, 1.92, 50.77], [0.0, 0.0, 50.8], [0.0, 0.0, 48.76], [1.93, 0.0, 48.81], [0.0, 1.93, 48.81], [1.93, 1.93, 46.69], [0.01, 0.01, 46.77], [0.02, 0.03, 44.47], [1.92, 3.82, 44.68], [3.82, 1.92, 44.68], [1.94, 1.94, 42.47], [0.01, 0.01, 42.66], [0.02, 0.03, 40.26], [1.92, 3.82, 40.48], [3.82, 1.92, 40.48], [1.94, 1.94, 38.26], [0.01, 0.01, 38.45], [0.01, 0.01, 36.06], [1.93, 0.01, 36.24], [0.01, 1.93, 36.25], [1.93, 1.93, 34.07], [0.01, 0.01, 34.22], [0.01, 0.01, 31.77], [1.93, 0.01, 31.99], [0.01, 1.93, 31.99]], "relaxed_positions_A": [[0.01, 0.0, 6.8], [1.92, 1.92, 7.09], [1.92, 1.92, 8.91], [1.92, 1.92, 10.74], [3.84, 3.84, 10.92], [1.92, 1.92, 13.26], [3.84, 3.84, 13.46], [3.84, 3.84, 15.29], [3.84, 3.84, 17.11], [1.92, 1.92, 17.31], [3.84, 3.84, 19.66], [1.92, 1.92, 19.85], [1.92, 1.92, 21.68], [1.92, 1.92, 23.5], [3.84, 3.84, 23.7], [1.92, 1.92, 26.04], [3.84, 3.84, 26.23], [-0.0, -0.0, 28.04], [-0.0, -0.0, 29.85], [1.92, 1.92, 30.21], [1.92, 1.92, 50.34], [-0.0, -0.0, 50.33], [-0.01, -0.0, 48.38], [1.92, -0.0, 48.37], [-0.0, 1.92, 48.37], [1.92, 1.92, 46.28], [-0.01, -0.0, 46.29], [-0.01, -0.0, 44.25], [1.92, 3.84, 44.25], [3.84, 1.92, 44.25], [1.92, 1.92, 42.19], [-0.01, -0.0, 42.2], [-0.0, -0.0, 40.15], [1.91, 3.84, 40.15], [3.84, 1.92, 40.15], [1.92, 1.92, 38.1], [-0.01, -0.0, 38.1], [-0.0, -0.0, 36.04], [1.92, -0.0, 36.05], [-0.0, 1.92, 36.05], [1.92, 1.92, 34.03], [-0.0, -0.0, 34.01], [-0.0, -0.0, 31.89], [1.92, -0.0, 31.93], [-0.0, 1.92, 31.93]], "largest_force_eV_per_A": 0.031}, "notes_on_the_results": {"warnings": ["Alone, the slab of Sr₂ZnN₂ has states deep in its gap, as a face that isn't fully reconstructed does. Its bare levels, the dipole and the work may therefore be far from a real surface's, and so may the line-up where the crystals hardly bond.", "The slab of BaTiO₃ carries a field, by which its levels are put 0.17 eV higher at the interface than in its middle. The values are less sure for that.", "In the slab of BaTiO₃, the elements' potentials have shifted from the bulk's by amounts that differ by 0.34 eV, and their mean places its edges.", "Alone, the slab of BaTiO₃ has states deep in its gap, as a face that isn't fully reconstructed does. Its bare levels, the dipole and the work may therefore be far from a real surface's, and so may the line-up where the crystals hardly bond.", "The film is thin, and has vacuum above it, so one under an electrode could keep more polarisation. Where the cell is wide enough, it may have lost its field by splitting into columns that are polarised in opposite directions, in a pattern that depends on the cell and can differ between the joined cell and the film alone. The comparison with measurements had nearly rigid films, and doesn't test a freed one."]}, "run_times": ["structure search with the learned potential PET-MAD and D3 (45 atoms): 145 s on 16 vCPUs (AMD EPYC).", "r²SCAN+rVV10 potentials and edges of a bulk crystal in our DFT code, 2 runs (5 atoms): 4 to 17 s each on 16 vCPUs (AMD EPYC, Intel Xeon).", "HSE06 band edges of a bulk crystal in our DFT code, 2 runs (5 atoms): 6 to 19 s each on 16 vCPUs (AMD EPYC, Intel Xeon).", "r²SCAN+rVV10 relaxation of a slab in our DFT code (45 atoms): 679 s on 16 vCPUs (Intel Xeon).", "r²SCAN+rVV10 single point of a slab in our DFT code (45 atoms): 408 s on 16 vCPUs (Intel Xeon).", "r²SCAN+rVV10 relaxation of a slab in our DFT code, 2 runs (20 to 25 atoms): 20 to 88 s each on 16 vCPUs (AMD EPYC, Intel Xeon).", "r²SCAN+rVV10 single point of a slab in our DFT code, 2 runs (20 to 25 atoms): 9 to 65 s each on 16 vCPUs (AMD EPYC, Intel Xeon).", "r²SCAN+rVV10 single point of a slab in our DFT code, 5 runs (20 to 45 atoms): 21 to 232 s each on 8 vCPUs (AMD EPYC, Intel Xeon).", "potentials and band edges of a bulk crystal in our DFT code, in r²SCAN+rVV10, 2 runs (5 atoms): 4 to 5 s each on 16 vCPUs (AMD EPYC).", "r²SCAN+rVV10 relaxation of a slab in our DFT code, by its own optimiser, 2 runs (25 to 45 atoms): 33 to 62 s each on 16 vCPUs (AMD EPYC, Intel Xeon).", "HSE06 band edges of Sr₂ZnN₂, at listed points and over the zone, in our DFT code (5 atoms): 13 s on 16 vCPUs (Intel Xeon).", "HSE06 band edges of BaTiO₃, at listed points and over the zone, in our DFT code (5 atoms): 12 s on 16 vCPUs (Intel Xeon)."]}